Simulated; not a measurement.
{"formula": "TaNb12Ir3", "space_group": "Pmmm", "property": "orbital make-up of the electronic states", "method": {"name": "r²SCAN, with Löwdin's projections of the states", "program": "our DFT code", "known_error": "In our tests on 61 crystals, our DFT code and VASP agreed within 0.05 eV on a centre and 1 point on a share nine times in ten, but another choice of orbitals often changes a share by 10 to 60% of itself, and typically moves a centre by 0.1 eV, or by 0.3 for an early metal's d and 0.7 for a metal's p."}, "notes": ["Our DFT code projects the states on free atoms' orbitals, made orthogonal by Löwdin's method, and our own script averages over energy, so counts and shares are approximate.", "A shell's centre is the mean energy of the middle 80% of its filled states, over all its element's atoms, and its marks are the means around their 10% and 90% points. Its count includes its share of the bonds, so a formally empty shell has one too.", "Energies are from the Fermi level, and states are counted down to −12 eV, or −17 for Ta 5d and Nb 4d. A shell may have gaps between its marks, so its centre is a mean and needn't be a level. Weight in a distant band can pull a mark far out, and the centre too.", "Densities of states are of both spins, and are converged to about 5%, except beside narrow peaks and in dips. Those at the Fermi level are averaged over about 0.1 eV, so beside a steep edge they take in its tail.", "The rest of the states lies in shells that aren't named, such as most elements' outer s, or in no orbital, as between the atoms. Most metals' empty p shells aren't projected on, so their neighbours' counts and shares take in part of that weight.", "These states are calculated without spin–orbit coupling, which would split Ir 5d and Ta 5d."], "structure": {"cell": {"a": 5.167, "b": 5.179, "c": 10.39}, "sites": [["Ta", "1a", 0, 0, 0], ["Nb", "2k", 0.2532, 0.5, 0], ["Nb", "2l", 0.25, 0.5, 0.5], ["Nb", "2s", 0.5, 0, 0.131], ["Nb", "2s", 0.5, 0, 0.379], ["Nb", "4u", 0, 0.2512, 0.2521], ["Ir", "1c", 0, 0, 0.5], ["Ir", "2t", 0.5, 0.5, 0.2528]], "relaxed_in": "r²SCAN", "starting_structure": "a guess, made by putting other elements into another crystal's structure, and relaxing or resizing it with learned potentials"}, "values": {"filled_shells": {"Ta 5d": {"electrons_per_atom": 3.9, "centre_eV": -1.88, "lower_mark_eV": -3.6, "upper_mark_eV": -0.4}, "Nb 4d": {"electrons_per_atom": 4.2, "centre_eV": -2.21, "lower_mark_eV": -4.4, "upper_mark_eV": -0.6}, "Ir 5d": {"electrons_per_atom": 7.8, "centre_eV": -3.43, "lower_mark_eV": -4.5, "upper_mark_eV": -1.5}}, "states_at_the_fermi_level_per_eV_per_atom": 0.71, "mean_states_per_eV_per_atom_in_ranges_from_the_fermi_level": {"−1.5 to 0 eV": 1.0, "−0.3 to 0 eV": 0.7, "0 to 0.3 eV": 0.75, "0 to 1.5 eV": 0.82}, "shares_at_the_fermi_level_percent": {"Nb 4d": 70, "Ta 5d": 9, "Ir 5d": 8, "the rest": 13}, "states_at_the_fermi_level_per_eV_per_atom_of_its_element": {"Ta 5d": 1.01, "Nb 4d": 0.67, "Ir 5d": 0.32}}, "ground_state": {"method": "r²SCAN", "program": "our DFT code", "energy_above_hull_meV_per_atom": 6, "magnetic_order": "none"}, "notes_on_the_results": {"notes": ["Within 1.5 eV of the Fermi level the density of states, per eV and atom and averaged over about 0.1 eV, is highest (1.31) at −1.45 eV. Within 1.5 eV of the Fermi level it is lowest (0.66) at +1.25 eV."]}, "run_times": {"this_property": ["Our DFT code, r²SCAN single point with density of states (16 atoms, 196 k-points, 1,183-point k-mesh for the density of states): 58 s on 16 vCPUs (AMD EPYC)."]}}